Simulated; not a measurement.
{"formula": "Ca3Pd2In2", "space_group": "Pbcm", "property": "Bader charges", "method": {"name": "r²SCAN, with Bader's analysis of the density", "program": "our DFT code", "known_error": "In our tests on over 100 crystals, our DFT code's and VASP's mean charges of an element differed by 0.01 e in the median, and by about 0.3 e at most, in perchlorates, where our DFT code's match a calculation with all the electrons."}, "notes": ["Sites are numbered by element in the order of the structure's list, and are given only where an element's atoms differ by 0.05 e or more.", "A Bader charge is not an oxidation state: in a salt it's usually smaller, and in an alloy it also counts how the atoms share the space.", "Our own script averages the atoms' charges, and gives any maximum of the density on a bond between two like atoms of a non-metal or metalloid to those atoms.", "Electrons between the atoms, as in an electride, count as an atom's unless the density has a maximum there."], "structure": {"cell": {"a": 5.947, "b": 8.214, "c": 14.381}, "sites": [["Ca", "4d", 0.1257, 0.2467, 0.25], ["Ca", "8e", 0.3471, 0.6029, 0.095], ["Pd", "8e", 0.1332, 0.5388, 0.5922], ["In", "4c", 0.1491, 0.25, 0], ["In", "4d", 0.371, 0.8996, 0.25]], "relaxed_in": "r²SCAN", "starting_structure": "a guess, made by putting other elements into another crystal's structure, and relaxing or resizing it with learned potentials"}, "values": {"mean_charges_e": {"Ca": 1.36, "Pd": -1.34, "In": -0.7}, "charges_of_unlike_sites_e": {"In1": -0.35, "In2": -1.06}, "mean_basin_volumes_Å3": {"Ca": 15.5, "Pd": 30.3, "In": 34.2}}, "ground_state": {"method": "r²SCAN", "program": "our DFT code", "energy_above_hull_meV_per_atom": 0, "magnetic_order": "none"}, "run_times": {"this_property": ["Our DFT code, r²SCAN single point with Bader charges (28 atoms, 126 k-points): 53 s on 16 vCPUs (Intel Xeon)."]}}